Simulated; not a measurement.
{"material": "F-43m SiC(110) on Fm-3m PbF₂(110)", "family": "junctions of semiconductors and insulators", "design": {"substrate": "PbF2", "film": "SiC", "fit": 1}, "method": "One abrupt interface between two stoichiometric slabs in vacuum, at 0 K, with the film strained to the substrate. Indices are on the axes of each space group's standard setting. Each crystal was relaxed beforehand in r²SCAN+rVV10 in VASP. The learned potential PET-MAD ranked its faces and endings, and with D3 chose the arrangement, and but for magnetic metals and some other magnets set the film's thinning and inner displacements and each slab's far face, which DFT holds as they are. r²SCAN+rVV10 in our DFT code (PAW, 480 eV, dipole correction) relaxed up to 6 Å on each side of the interface, and the same atoms of each slab alone, for up to three pairs of endings. The values are those of the pair with the highest work of separation less the cost of its two cuts, which is the potential's less what the bare slabs gain in DFT. Band edges are those of the unstrained bulk crystals in HSE06, plus any spin–orbit shift, lined up by the atoms' potentials in each slab's middle, and followed to the interface along any field there. The spin–orbit shifts of PbF₂ are HSE06's own, on that build. They're how far the whole zone's edges move, against the mean potential, when the coupling is turned on.", "check_against_measurements": {"summary": "The valence offsets were compared with published measurements on 103 pairs, whatever face was measured, and the conduction offsets on 40, many of them derived from measured gaps. They were 0.91 and 0.93 eV off (root mean square). Half of the valence offsets were within 0.38 eV, but 19 missed by over 1 eV, and the worst by 3.9 eV. Sorted afterwards, those with a face that is said to be made neutral by a partly filled plane, or with a warning of a field, did no better than predicting no change, and those with a gap of over 6 eV were about 1.2 eV off. The work and the dipole are unchecked. About a fifth of the library was added after this comparison: most of its magnets, ordered alloys and semimetals, every crystal of over 24 atoms, and those with Pr, Nd or a noble gas.", "properties": {"valence offset": {"bar": "missed, with a mean error in a change of 0.92 eV, against a bar of 0.35 and 1.76 for predicting no change", "least_change_taken_as_resolved": "0.95 eV"}, "conduction offset": {"bar": "missed, with a mean error in a change of 0.70 eV, against a bar of 0.35 and 1.42 for predicting no change", "least_change_taken_as_resolved": "0.95 eV"}}}, "known_limit": "Our DFT code often warns that a k-mesh, which is shifted off Γ, lacks the crystal's symmetry. For 107 bulk crystals with that warning, the HSE06 gaps were within 0.1 eV of VASP's. Its effect on the slabs is untested.", "warnings": ["Nothing tests how far the two crystals would react in time, or whether this interface could be grown. Other faces, endings or oxygen contents can give very different values."], "caution": "Some of these results are doubtful; see the notes after them.", "substrate": {"formula": "PbF2", "space_group": "Fm-3m", "lattice_lengths_A": [5.894, 5.894, 5.894], "face": "(110)", "cells_in_the_ending": 1, "outer_planes_before_relaxing": "PbF₂, PbF₂ at 2.1 Å", "on_the_relaxed_bare_face": "each element's outermost atom lies at a depth of 0.0 Å for Pb and 0.1 Å for F", "hse06_gap_eV": 5.32, "r2scan_rvv10_gap_without_spin_orbit_coupling_eV": 4.88, "spin_orbit_coupling_included": true, "bare_ionisation_energy_eV": 7.15, "bare_electron_affinity_eV": 1.82}, "film": {"formula": "SiC", "space_group": "F-43m", "lattice_lengths_A": [4.35, 4.35, 4.35], "face": "(110)", "cells_in_the_ending": 1, "outer_planes_before_relaxing": "SiC, SiC at 1.5 Å", "on_the_relaxed_bare_face": "each element's outermost atom lies at a depth of 0.0 Å for C and 0.3 Å for Si", "note": "The lattice lengths are the unstrained crystal's, and the bare levels the strained film's.", "hse06_gap_eV": 2.22, "r2scan_rvv10_gap_without_spin_orbit_coupling_eV": 1.68, "spin_orbit_coupling_included": false, "bare_ionisation_energy_eV": 6.4, "bare_electron_affinity_eV": 4.18}, "fit": "2 cells of SiC(110) on 1 of PbF₂(110), with [001] along [1-10], in 24.6 Å² and 75 atoms; the film is strained by −4.2% and −4.2% in the plane and +1.5% along its normal", "values": {"valence_offset_eV": 3.46, "conduction_offset_eV": 0.36, "work_of_separation_J_per_m2": 2.25, "shortest_distance_across_A": 1.71, "interface_dipole_eV": 2.71, "alignment": "staggered (type II), with the lower conduction edge in PbF₂ and the higher valence edge in SiC"}, "standard_errors": {}, "definitions": {"valence_offset_eV": "The film's valence edge less the substrate's.", "conduction_offset_eV": "The film's conduction edge less the substrate's.", "work_of_separation_J_per_m2": "The energy to part the interface into two relaxed slabs, with the film still strained.", "shortest_distance_across_A": "The shortest distance between an atom of the substrate and one of the film.", "interface_dipole_eV": "How far joining raises the film's levels against the substrate's, from where a common vacuum level puts them."}, "search": ["the learned potential PET-MAD, with D3's dispersion, relaxed 32 placings, and has a work of separation of 2.36 J/m² for this one", "PbF₂ ends, before relaxing and in one cell of its face, in PbF₂, PbF₂ at 2.1 Å", "SiC ends, before relaxing and in one cell of its face, in SiC, SiC at 1.5 Å"], "other_endings": [], "bonding": "shortest distance across 1.71 Å (Si–F, the film's atom first); contacts within 1.17 times their covalent radii and 0.7 Å of both atoms' shortest: Si–F 8.1 per nm² at 1.71 Å, C–Pb 4.1 per nm² at 2.25 Å", "structure": {"cell_A": [[4.168, 0.0, 0.0], [0.0, 5.894, 0.0], [0.0, 0.0, 50.4]], "symbols": "Pb F F Pb F F Pb F F Pb F F Pb F F Pb F F Pb F F Pb F F Pb F F Si C Si C Si C Si C Si C Si C Si C Si C Si C Si C Si C Si C Si C Si C Si C Si C Si C Si C Si C Si C Si C Si C Si C Si C", "substrate_atoms": 27, "positions_from_the_learned_potential_A": [[4.15, 5.89, 7.37], [2.09, 1.39, 7.43], [2.08, 4.5, 7.41], [2.08, 2.95, 9.25], [4.16, 4.49, 9.27], [4.17, 1.4, 9.27], [4.16, 5.89, 11.5], [2.08, 1.46, 11.49], [2.09, 4.43, 11.48], [2.08, 2.95, 13.55], [0.0, 4.42, 13.55], [0.0, 1.47, 13.55], [0.0, 0.0, 15.64], [2.08, 1.47, 15.64], [2.08, 4.42, 15.64], [2.08, 2.95, 17.72], [0.0, 4.42, 17.72], [0.0, 1.47, 17.72], [4.16, 5.89, 19.81], [2.07, 1.52, 19.91], [2.07, 4.38, 19.91], [1.94, 2.94, 21.84], [0.05, 4.36, 21.82], [0.05, 1.52, 21.83], [2.83, 5.89, 23.66], [1.13, 1.49, 24.46], [1.12, 4.42, 24.46], [2.25, 0.01, 42.76], [1.38, 4.43, 43.03], [0.38, 4.43, 41.47], [3.49, 0.01, 41.42], [2.46, 0.01, 39.84], [1.38, 4.43, 39.87], [0.38, 4.43, 38.3], [3.47, 0.01, 38.29], [2.46, 0.01, 36.74], [1.39, 4.43, 36.74], [0.38, 4.43, 35.18], [3.47, 0.01, 35.18], [2.46, 0.01, 33.62], [1.39, 4.43, 33.62], [0.38, 4.43, 32.05], [3.47, 0.01, 32.05], [2.46, 0.01, 30.49], [1.39, 4.43, 30.5], [0.37, 4.42, 28.94], [3.47, 0.01, 28.93], [2.45, 0.01, 27.36], [1.39, 4.43, 27.39], [0.28, 4.38, 25.93], [3.5, 0.01, 25.83], [2.25, 2.96, 42.76], [1.38, 1.48, 43.03], [0.38, 1.48, 41.47], [3.49, 2.95, 41.42], [2.46, 2.95, 39.84], [1.38, 1.48, 39.87], [0.38, 1.48, 38.3], [3.47, 2.95, 38.29], [2.46, 2.95, 36.74], [1.39, 1.48, 36.74], [0.38, 1.48, 35.18], [3.47, 2.95, 35.18], [2.46, 2.95, 33.62], [1.39, 1.48, 33.62], [0.38, 1.48, 32.05], [3.47, 2.95, 32.05], [2.46, 2.95, 30.49], [1.39, 1.48, 30.5], [0.38, 1.49, 28.94], [3.47, 2.96, 28.94], [2.47, 2.95, 27.34], [1.39, 1.48, 27.39], [0.28, 1.54, 25.92], [3.43, 2.96, 25.8]], "relaxed_positions_A": [[4.15, 5.89, 7.37], [2.09, 1.39, 7.43], [2.08, 4.5, 7.41], [2.08, 2.95, 9.25], [4.16, 4.49, 9.27], [4.17, 1.4, 9.27], [4.16, 5.89, 11.5], [2.08, 1.46, 11.49], [2.09, 4.43, 11.48], [2.08, 2.95, 13.55], [0.0, 4.42, 13.55], [0.0, 1.47, 13.55], [0.0, 0.0, 15.64], [2.08, 1.47, 15.64], [2.08, 4.42, 15.64], [2.08, 2.95, 17.72], [0.0, 4.42, 17.72], [0.0, 1.47, 17.72], [4.18, 5.89, 19.85], [2.09, 1.53, 19.88], [2.1, 4.36, 19.88], [1.99, 2.95, 21.84], [0.08, 4.36, 21.75], [0.08, 1.54, 21.75], [2.81, 5.9, 23.71], [1.07, 1.48, 24.44], [1.07, 4.43, 24.44], [2.22, 0.01, 42.8], [1.35, 4.43, 43.07], [0.35, 4.43, 41.51], [3.46, 0.01, 41.45], [2.43, 0.01, 39.88], [1.35, 4.43, 39.91], [0.35, 4.43, 38.34], [3.44, 0.01, 38.33], [2.43, 0.01, 36.78], [1.36, 4.43, 36.78], [0.35, 4.43, 35.22], [3.44, 0.01, 35.22], [2.43, 0.01, 33.65], [1.36, 4.43, 33.65], [0.35, 4.43, 32.09], [3.44, 0.01, 32.09], [2.43, 0.01, 30.53], [1.36, 4.43, 30.53], [0.34, 4.42, 28.97], [3.44, 0.01, 28.96], [2.42, 0.01, 27.39], [1.36, 4.43, 27.4], [0.26, 4.37, 25.94], [3.48, 0.01, 25.86], [2.22, 2.95, 42.8], [1.35, 1.48, 43.07], [0.35, 1.48, 41.51], [3.46, 2.95, 41.45], [2.43, 2.95, 39.88], [1.35, 1.48, 39.91], [0.35, 1.48, 38.34], [3.44, 2.95, 38.33], [2.43, 2.95, 36.78], [1.36, 1.48, 36.78], [0.35, 1.48, 35.22], [3.44, 2.95, 35.22], [2.43, 2.95, 33.65], [1.36, 1.48, 33.65], [0.35, 1.48, 32.09], [3.44, 2.95, 32.09], [2.43, 2.95, 30.53], [1.36, 1.48, 30.53], [0.34, 1.48, 28.97], [3.43, 2.95, 28.97], [2.44, 2.95, 27.37], [1.36, 1.48, 27.4], [0.26, 1.53, 25.94], [3.4, 2.95, 25.82]], "largest_force_eV_per_A": 0.058}, "notes_on_the_results": {"warnings": ["The joined cell has rearranged, moving an atom of Pb in PbF₂ by 1.4 Å, and another search could end elsewhere.", "The comparison with measurements had no search of the whole zone, and took every spin–orbit shift from r²SCAN, so it doesn't test how the edges of PbF₂ are found here."]}, "run_times": ["structure search with the learned potential PET-MAD and D3 (75 atoms): 288 s on 16 vCPUs (Intel Xeon).", "r²SCAN+rVV10 potentials and edges of a bulk crystal in our DFT code, 2 runs (2 to 3 atoms): 5 to 6 s each on 16 vCPUs (AMD EPYC, Intel Xeon).", "HSE06 band edges of a bulk crystal in our DFT code, 2 runs (2 to 3 atoms): 6 to 8 s each on 16 vCPUs (AMD EPYC, Intel Xeon).", "r²SCAN+rVV10 relaxation of a slab in our DFT code, 3 runs (27 to 75 atoms): 22 to 139 s each on 16 vCPUs (AMD EPYC, Intel Xeon).", "r²SCAN+rVV10 single point of a slab in our DFT code, 3 runs (27 to 75 atoms): 9 to 86 s each on 16 vCPUs (AMD EPYC).", "HSE06 band edges of PbF₂, at listed points and over the zone, in our DFT code (3 atoms): 8 s on 16 vCPUs (AMD EPYC).", "HSE06 band edges of PbF₂ over the zone, without and with spin–orbit coupling, each started from r²SCAN, in our DFT code (3 atoms): 28 s on 16 vCPUs (Intel Xeon).", "HSE06 band edges of SiC, at listed points and over the zone, in our DFT code (2 atoms): 7 s on 16 vCPUs (Intel Xeon)."]}